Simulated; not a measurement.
{"formula": "YAuAs2", "space_group": "Cmce", "property": "orbital make-up of the electronic states", "method": {"name": "r²SCAN, with Löwdin's projections of the states", "program": "our DFT code", "known_error": "In our tests on 61 crystals, our DFT code and VASP agreed within 0.05 eV on a centre and 1 point on a share nine times in ten, but another choice of orbitals often changes a share by 10 to 60% of itself, and typically moves a centre by 0.1 eV, or by 0.3 for an early metal's d and 0.7 for a metal's p."}, "notes": ["Our DFT code projects the states on free atoms' orbitals, made orthogonal by Löwdin's method, and our own script averages over energy, so counts and shares are approximate.", "A shell's centre is the mean energy of the middle 80% of its filled states, over all its element's atoms, and its marks are the means around their 10% and 90% points. Its count includes its share of the bonds, so a formally empty shell has one too.", "Energies are from the Fermi level, and states are counted down to −12 eV, or −17 for Y 4d, As 4s and As 4p. A shell may have gaps between its marks, so its centre is a mean and needn't be a level. Weight in a distant band can pull a mark far out, and the centre too.", "Densities of states are of both spins, and are converged to about 5%, except beside narrow peaks and in dips. Those at the Fermi level are averaged over about 0.1 eV, so beside a steep edge they take in its tail.", "The rest of the states lies in shells that aren't named, such as most elements' outer s, or in no orbital, as between the atoms. Most metals' empty p shells aren't projected on, so their neighbours' counts and shares take in part of that weight.", "The d shell of Y is wide enough to take in part of the neighbours' states, so its weight in the filled states and at the Fermi level can be too high.", "These states are calculated without spin–orbit coupling, which would split Au 5d."], "values": {"filled_shells": {"Y 4d": {"electrons_per_atom": 2.1, "centre_eV": null, "lower_mark_eV": null, "upper_mark_eV": -0.7}, "Au 5d": {"electrons_per_atom": 9.7, "centre_eV": -4.51, "lower_mark_eV": -6.1, "upper_mark_eV": -2.3}, "As 4s": {"electrons_per_atom": 1.6, "centre_eV": -10.92, "lower_mark_eV": -12.7, "upper_mark_eV": -5.9}, "As 4p": {"electrons_per_atom": 3.6, "centre_eV": -3.08, "lower_mark_eV": -6.3, "upper_mark_eV": -0.8}}, "states_at_the_fermi_level_per_eV_per_atom": 0.15, "mean_states_per_eV_per_atom_in_ranges_from_the_fermi_level": {"−1.5 to 0 eV": 0.53, "−0.3 to 0 eV": 0.19, "0 to 0.3 eV": 0.15, "0 to 1.5 eV": 0.19}, "shares_at_the_fermi_level_percent": {"As 4p": 66, "Y 4d": 16, "Au 5d": 7, "As 4s": 6, "the rest": 4}, "states_at_the_fermi_level_per_eV_per_atom_of_its_element": {"Y 4d": 0.096, "Au 5d": 0.041, "As 4s": 0.017, "As 4p": 0.2}}, "structure": {"cell": {"a": 5.647, "b": 5.657, "c": 20.595}, "sites": [["Y", "8f", 0, 0.2381, 0.1155], ["Au", "8e", 0.25, 0.4576, 0.25], ["As", "8d", 0.2754, 0, 0], ["As", "8f", 0, 0.24, 0.3454]], "relaxed_in": "r²SCAN", "starting_structure": "a guess, made by putting other elements into another crystal's structure, and relaxing or resizing it with learned potentials"}, "ground_state": {"method": "r²SCAN", "program": "our DFT code", "energy_above_hull_meV_per_atom": 101, "magnetic_order": "none"}, "notes_on_the_results": {"notes": ["Part of Y 4d lies far down, among the s bands, which pull its lower mark down to −9.8 eV, and can pull its centre too, which comes out at −3.11 eV, so neither is given as a value.", "Within 1.5 eV of the Fermi level the density of states, per eV and atom and averaged over about 0.1 eV, is highest (0.81) at −0.95 eV. Within 1.5 eV of the Fermi level it is lowest (0.12) at +0.35 eV."]}, "run_times": {"this_property": ["Our DFT code, r²SCAN single point with density of states (16 atoms, 243 k-points, 1,156-point k-mesh for the density of states): 96 s on 16 vCPUs (Intel Xeon)."]}}